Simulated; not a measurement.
{"series": "The 180° wall on (10-10), the zigzag inversion boundary IDB*, in AlN alloyed with Sc, in arrangement 1", "what_changes": "the share of its Al that is replaced", "about": "These values are gathered from the members' own records, and the series may have further members that aren't given here. A pair of members is compared in the methods that have both. The methods disagree on it if two put it in opposite orders, each by more than any stated margin, and it's otherwise too close to tell if one is within that margin. Signs are counted likewise. A percentage is null where the mean size is within the margin. Agreement between methods doesn't show that they're right.", "quantities": [{"quantity": "the wall's energy, in mJ/m²", "methods_and_checks": ["Plane-wave PAW DFT at 0 K in the DFT code. The structures are r²SCAN+rVV10's, and the other methods are single points on those, scaled to their own lattices. No directly measured wall energy was found to check these against."], "members": [{"member": "4.6%", "r²SCAN+rVV10": 234.0, "r²SCAN": 223.0, "PBEsol": 228.0, "LDA": 240.0, "HSE06": 225.0}, {"member": "8.3%", "r²SCAN+rVV10": 214.0, "r²SCAN": 204.0, "PBEsol": 209.0, "LDA": 220.0, "HSE06": 205.0}, {"member": "13.0%", "r²SCAN+rVV10": 210.0, "r²SCAN": 200.0, "PBEsol": 202.0, "LDA": 212.0, "HSE06": 199.0}, {"member": "16.7%", "r²SCAN+rVV10": 208.0, "r²SCAN": 198.0, "PBEsol": 199.0, "LDA": 210.0, "HSE06": 197.0}, {"member": "20.4%", "r²SCAN+rVV10": 192.0, "r²SCAN": 183.0, "PBEsol": 182.0, "LDA": 192.0, "HSE06": 181.0}, {"member": "25.0%", "r²SCAN+rVV10": 167.0, "r²SCAN": 159.0, "PBEsol": 158.0, "LDA": 166.0, "HSE06": 156.0}, {"member": "29.6%", "r²SCAN+rVV10": 170.0, "r²SCAN": 162.0, "PBEsol": 158.0, "LDA": 167.0, "HSE06": 158.0}, {"member": "33.3%", "r²SCAN+rVV10": 170.0, "r²SCAN": 162.0, "PBEsol": 158.0, "LDA": 166.0, "HSE06": 159.0}, {"member": "37.0%", "r²SCAN+rVV10": 161.0, "r²SCAN": 155.0, "PBEsol": 148.0, "LDA": 155.0, "HSE06": 151.0}, {"member": "41.7%", "r²SCAN+rVV10": 166.0, "r²SCAN": 161.0, "PBEsol": 151.0, "LDA": 158.0, "HSE06": 157.0}, {"member": "45.4%", "r²SCAN+rVV10": 181.0, "r²SCAN": 176.0, "PBEsol": 165.0, "LDA": 173.0, "HSE06": 173.0}, {"member": "50.0%", "r²SCAN+rVV10": 135.0, "r²SCAN": 132.0, "PBEsol": 123.0, "LDA": 128.0, "HSE06": 129.0}], "agreement": {"margin": 10.0, "all methods": {"on_each_member's_sign": {"agree": 12, "disagree": 0}, "on_each_pair's_order": {"agree": 49, "disagree": 0, "too_close_to_tell": 17}}, "r²SCAN against r²SCAN+rVV10": {"on_each_member's_sign": {"agree": 12, "disagree": 0}, "on_each_pair's_order": {"agree": 52, "disagree": 0, "too_close_to_tell": 14}, "mean_difference": -7.75, "mean_absolute_difference_as_percent_of_the_mean_size": 4.2, "mean_absolute_difference_in_changes_between_members_as_percent_of_their_mean_size": 8.9}, "PBEsol against r²SCAN+rVV10": {"on_each_member's_sign": {"agree": 12, "disagree": 0}, "on_each_pair's_order": {"agree": 50, "disagree": 0, "too_close_to_tell": 16}, "mean_difference": -10.6, "mean_absolute_difference_as_percent_of_the_mean_size": 5.8, "mean_absolute_difference_in_changes_between_members_as_percent_of_their_mean_size": 12.2}, "LDA against r²SCAN+rVV10": {"on_each_member's_sign": {"agree": 12, "disagree": 0}, "on_each_pair's_order": {"agree": 50, "disagree": 0, "too_close_to_tell": 16}, "mean_difference": -1.75, "mean_absolute_difference_as_percent_of_the_mean_size": 2.4, "mean_absolute_difference_in_changes_between_members_as_percent_of_their_mean_size": 18.4}, "HSE06 against r²SCAN+rVV10": {"on_each_member's_sign": {"agree": 12, "disagree": 0}, "on_each_pair's_order": {"agree": 52, "disagree": 0, "too_close_to_tell": 14}, "mean_difference": -9.83, "mean_absolute_difference_as_percent_of_the_mean_size": 5.3, "mean_absolute_difference_in_changes_between_members_as_percent_of_their_mean_size": 5.8}}}, {"quantity": "the mean barrier to one step of the wall, in mJ/m²", "methods_and_checks": ["Plane-wave PAW DFT at 0 K in the DFT code. The structures are r²SCAN+rVV10's, and the other methods are single points on those, scaled to their own lattices. These barriers are for a periodic cell, and none has been checked against a measurement. In AlN eight defects' effects on one changed by 100% of their mean size, on average, in a cell of twice the area. The wall was held flat, so that all the rows of atoms in one plane reverse together. A wall that moves row by row meets lower barriers."], "members": [{"member": "4.6%", "r²SCAN+rVV10": 524.0, "r²SCAN": 523.0, "PBEsol": 480.0, "LDA": 506.0, "HSE06": 518.0}, {"member": "8.3%", "r²SCAN+rVV10": 512.0, "r²SCAN": 512.0, "PBEsol": 465.0, "LDA": 489.0, "HSE06": 507.0}, {"member": "13.0%", "r²SCAN+rVV10": 504.0, "r²SCAN": 504.0, "PBEsol": 456.0, "LDA": 480.0, "HSE06": 498.0}, {"member": "16.7%", "r²SCAN+rVV10": 466.0, "r²SCAN": 467.0, "PBEsol": 422.0, "LDA": 443.0, "HSE06": 461.0}, {"member": "25.0%", "r²SCAN+rVV10": 386.0, "r²SCAN": 386.0, "PBEsol": 347.0, "LDA": 365.0, "HSE06": 380.0}, {"member": "29.6%", "r²SCAN+rVV10": 374.0, "r²SCAN": 375.0, "PBEsol": 335.0, "LDA": 352.0, "HSE06": 368.0}, {"member": "33.3%", "r²SCAN+rVV10": 343.0, "r²SCAN": 344.0, "PBEsol": 306.0, "LDA": 320.0, "HSE06": 338.0}, {"member": "37.0%", "r²SCAN+rVV10": 313.0, "r²SCAN": 315.0, "PBEsol": 280.0, "LDA": 293.0, "HSE06": 308.0}, {"member": "41.7%", "r²SCAN+rVV10": 236.0, "r²SCAN": 237.0, "PBEsol": 211.0, "LDA": 221.0, "HSE06": 231.0}, {"member": "45.4%", "r²SCAN+rVV10": 201.0, "r²SCAN": 203.0, "PBEsol": 179.0, "LDA": 188.0, "HSE06": 198.0}, {"member": "50.0%", "r²SCAN+rVV10": 138.0, "r²SCAN": 139.0, "PBEsol": 121.0, "LDA": 126.0, "HSE06": 135.0}], "agreement": {"margin": 10.0, "all methods": {"on_each_member's_sign": {"agree": 11, "disagree": 0}, "on_each_pair's_order": {"agree": 54, "disagree": 0, "too_close_to_tell": 1}}, "r²SCAN against r²SCAN+rVV10": {"on_each_member's_sign": {"agree": 11, "disagree": 0}, "on_each_pair's_order": {"agree": 54, "disagree": 0, "too_close_to_tell": 1}, "mean_difference": 0.727, "mean_absolute_difference_as_percent_of_the_mean_size": 0.3, "mean_absolute_difference_in_changes_between_members_as_percent_of_their_mean_size": 0.6}, "PBEsol against r²SCAN+rVV10": {"on_each_member's_sign": {"agree": 11, "disagree": 0}, "on_each_pair's_order": {"agree": 54, "disagree": 0, "too_close_to_tell": 1}, "mean_difference": -35.9, "mean_absolute_difference_as_percent_of_the_mean_size": 9.9, "mean_absolute_difference_in_changes_between_members_as_percent_of_their_mean_size": 7.8}, "LDA against r²SCAN+rVV10": {"on_each_member's_sign": {"agree": 11, "disagree": 0}, "on_each_pair's_order": {"agree": 54, "disagree": 0, "too_close_to_tell": 1}, "mean_difference": -19.5, "mean_absolute_difference_as_percent_of_the_mean_size": 5.4, "mean_absolute_difference_in_changes_between_members_as_percent_of_their_mean_size": 3.1}, "HSE06 against r²SCAN+rVV10": {"on_each_member's_sign": {"agree": 11, "disagree": 0}, "on_each_pair's_order": {"agree": 54, "disagree": 0, "too_close_to_tell": 1}, "mean_difference": -5.0, "mean_absolute_difference_as_percent_of_the_mean_size": 1.4, "mean_absolute_difference_in_changes_between_members_as_percent_of_their_mean_size": 0.7}}}]}